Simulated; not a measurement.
{"series": "Thermal ALD on C54-TiSi₂(111) from Ti(CH3)2Cp2", "what_changes": "the co-reactant", "about": "These values are gathered from the members' own records, and the series may have further members that aren't given here. A pair of members is compared in the methods that have both. The methods disagree on it if two put it in opposite orders, each by more than any stated margin, and it's otherwise too close to tell if one is within that margin. Signs are counted likewise. A percentage is null where the mean size is within the margin. Agreement between methods doesn't show that they're right.", "quantities": [{"quantity": "the width of the film's window of self-limited growth up to 400 °C, in K (25 for each temperature in it)", "methods_and_checks": ["Our own mean-field simulations of thermal ALD on one face of the film, every 25 °C from 50 to 650 °C, with rate constants from plane-wave DFT: rev-vdW-DF2's structures and vibrations, and each functional's single points. Doses are 10 Pa of the precursor for 2 s and 100 Pa of each co-reactant for 10 s. optB88-vdW is close kin to rev-vdW-DF2, and RPBE has no dispersion, which can give a molecule a false barrier to landing. The model has only the film's own surface and buries free carbon only where a quantity says so, so it can miss the decomposition that ends a real window. It assumes that by-products never return, so that an uphill cycle can run, that a dose of Si or B limits itself, and that just one layer of a compound film can react in a cycle, and mixes freely. It also assumes that H and a co-reactant's own species don't crowd the precursor's, though in DFT's layers they do. Many windows rest on that, so a note gives rev-vdW-DF2's value with shared crowding where it differs. Each cycle has its own list of steps, whose choice can change a carbon-bearing precursor's growth hundreds of times, and decide whether there is any. A full layer can jam, since a step's products need their whole size in it, which can give a false lack of growth. Growth can be very sensitive to those sizes: making one residue 7% smaller cut one cycle's a hundredfold, and giving fragments that differ only in H their own sizes, in place of one, moved some onsets by over 200 K, in several functionals alike. Growth counts as the film's where it's near its composition, the precursor doesn't go on depositing with its residues, and no one foreign solid stays favoured, with over one atom a nm² of its foreign elements on the face, through all the doses (in unlimited growth, the precursor's) of the last cycle, or of most of the last ones where they swing. One usually is after some dose, so a real film may be impure. Growth doesn't count as self-limited where a longer dose of the precursor, or of a co-reactant with Al or Zn, was found to raise the deposit steeply, to several layers. All four functionals put every checked deposition from a halide, a carbonyl or RuO4 too far uphill, by about half of its enthalpy's mean size, so a lack of growth, or etching, may be false even where they agree. This model missed our pass mark against published processes (70% of each outcome right, and temperatures within 50 K, better than guessing their median and 75% in order). So did an earlier version, whose cases guided its changes. It ran at its own doses, on flat faces, and is fitted to no case, but wasn't built blind to any. Growth counted, self-limited or not, at any temperature that the paper tried, unless one foreign solid stayed favoured. The figures are rev-vdW-DF2's. Its new cases are too few for a pass. Of 6 processes that grew the metal, it grew it in 3, but all of those are just old cases with one more dose. In 6 that grew an oxide or a nitride, it grew no metal, but nothing else either. For 7 precursors, its temperatures of decomposition were a mean 219 K from the published ones (42% of the absolute temperature; +162 K with its sign), or 120 K (23%; +40 K) if their carbon can become graphite, against 85 K for guessing their median. Many of the published ones are only upper bounds, and one is disputed. On the old cases, which are no test of the changes, it grew the metal in 19 of the 24 that did (RPBE in 4, and rev-vdW-DF2 in 2 if every adsorbate crowds every other), and wrongly in 3 of the 11 that didn't. It was off by 78 K (16%; +58 K) in 18 lowest reported temperatures of growth, against 47 K for guessing, and by 267 K (50%; +255 K) in 8 of decomposition, or 126 K (24%; +37 K) with graphite, against 86 K. Temperatures outside 50 to 650 °C count as those ends, and without graphite 9 of the 15 precursors didn't decompose below 650 °C. Most of the processes that grew the metal burn the ligands of Ru, Rh or Ir, and none confirms the model's growth from a chloride, or of a silicide or an aluminide. The model also missed our pass mark on published processes for Co, Cu, Ni, Pt, W and four nitrides, with no silicide or aluminide among them. They were listed beforehand, but the model was then changed after runs on closely related cycles, and a few weren't calculated. In rev-vdW-DF2 it grew the metal in 13 of 15 that did (7 if every adsorbate crowds every other, and 4 in RPBE), though two of those were only a Cu precursor's own decomposition. The count stayed at 13 until more of nitrogen's steps were added, which made it 14, but that came after these results had been seen, so the gain is no test. It grew the metal in just 2 of 12 more that had been set aside as poorer tests. It grew a conducting nitride in 2 of 10 that did, and only from 450 °C. Of 28 that gave an oxide, another nitride or nothing, it wrongly grew the conductor in 11 (4 with that crowding), and nothing in 14. With O₂ or O₃ as the only co-reactant, all 12 processes of Co, Cu, Ni and W really gave oxides, but it gave the metal in 7. It was off by a mean 122 K (23% of the absolute temperature; +89 K with its sign) in 11 lowest reported temperatures of growth, most of all on the nitrides, against 79 K for guessing their median. In 11 temperatures of decomposition, many only bounds and none on Cu or Ni, it was off by 264 K (51%; +264 K), or 135 K (26%; +84 K) with graphite, against 66 K. Those figures count as 650 °C the 2 that didn't grow below that, and the 7 that didn't decompose (1 with graphite)."], "members": [{"member": "Si2Cl6 and then H2", "note": "The precursor's carbon has no sink in the model's main runs, so any that stays shuts the face, and limits the growth by assumption. A lack of deposition by the precursor alone, or a window's upper end, is therefore no sign that it's stable. In the other limit, if its carbon can also become graphite with no barrier, which may be too easy, the precursor alone first goes on depositing at 475 °C in rev-vdW-DF2. Only bare C atoms and chains become graphite, so any other fragments can jam the face, and delay that by over 100 K. Near or below the simulated amounts of Si*, DFT's layers rebuild the face or react, so their saturation is unsure, and a real face may go on reacting.", "rev-vdW-DF2": 0.0, "r²SCAN+rVV10": 0.0, "optB88-vdW": 0.0, "RPBE": 0.0}, {"member": "Si2H6", "note": "The precursor's carbon has no sink in the model's main runs, so any that stays shuts the face, and limits the growth by assumption. A lack of deposition by the precursor alone, or a window's upper end, is therefore no sign that it's stable. In the other limit, if its carbon can also become graphite with no barrier, which may be too easy, the precursor alone first goes on depositing at 475 °C in rev-vdW-DF2. Only bare C atoms and chains become graphite, so any other fragments can jam the face, and delay that by over 100 K. Near or below the simulated amounts of Si*, DFT's layers rebuild the face or react, so their saturation is unsure, and a real face may go on reacting.", "rev-vdW-DF2": 0.0, "r²SCAN+rVV10": 0.0, "optB88-vdW": 0.0, "RPBE": 0.0}, {"member": "Si3H8", "note": "The precursor's carbon has no sink in the model's main runs, so any that stays shuts the face, and limits the growth by assumption. A lack of deposition by the precursor alone, or a window's upper end, is therefore no sign that it's stable. In the other limit, if its carbon can also become graphite with no barrier, which may be too easy, the precursor alone first goes on depositing at 475 °C in rev-vdW-DF2. Only bare C atoms and chains become graphite, so any other fragments can jam the face, and delay that by over 100 K. Near or below the simulated amounts of Si*, DFT's layers rebuild the face or react, so their saturation is unsure, and a real face may go on reacting.", "rev-vdW-DF2": 0.0, "r²SCAN+rVV10": 0.0, "optB88-vdW": 0.0, "RPBE": 0.0}, {"member": "SiCl4 and then H2", "note": "The precursor's carbon has no sink in the model's main runs, so any that stays shuts the face, and limits the growth by assumption. A lack of deposition by the precursor alone, or a window's upper end, is therefore no sign that it's stable. In the other limit, if its carbon can also become graphite with no barrier, which may be too easy, the precursor alone first goes on depositing at 475 °C in rev-vdW-DF2. Only bare C atoms and chains become graphite, so any other fragments can jam the face, and delay that by over 100 K. Near or below the simulated amounts of Si*, DFT's layers rebuild the face or react, so their saturation is unsure, and a real face may go on reacting.", "rev-vdW-DF2": 0.0, "r²SCAN+rVV10": 0.0, "optB88-vdW": 0.0, "RPBE": 0.0}, {"member": "SiH2Cl2", "note": "The precursor's carbon has no sink in the model's main runs, so any that stays shuts the face, and limits the growth by assumption. A lack of deposition by the precursor alone, or a window's upper end, is therefore no sign that it's stable. In the other limit, if its carbon can also become graphite with no barrier, which may be too easy, the precursor alone first goes on depositing at 475 °C in rev-vdW-DF2. Only bare C atoms and chains become graphite, so any other fragments can jam the face, and delay that by over 100 K. Near or below the simulated amounts of Si*, DFT's layers rebuild the face or react, so their saturation is unsure, and a real face may go on reacting.", "rev-vdW-DF2": 0.0, "r²SCAN+rVV10": 0.0, "optB88-vdW": 0.0, "RPBE": 0.0}, {"member": "SiH2I2", "note": "The precursor's carbon has no sink in the model's main runs, so any that stays shuts the face, and limits the growth by assumption. A lack of deposition by the precursor alone, or a window's upper end, is therefore no sign that it's stable. In the other limit, if its carbon can also become graphite with no barrier, which may be too easy, the precursor alone first goes on depositing at 475 °C in rev-vdW-DF2. Only bare C atoms and chains become graphite, so any other fragments can jam the face, and delay that by over 100 K. Near or below the simulated amounts of Si*, DFT's layers rebuild the face or react, so their saturation is unsure, and a real face may go on reacting.", "rev-vdW-DF2": 0.0, "r²SCAN+rVV10": 0.0, "optB88-vdW": 0.0, "RPBE": 0.0}, {"member": "SiH3CH3", "note": "The precursor's carbon has no sink in the model's main runs, so any that stays shuts the face, and limits the growth by assumption. A lack of deposition by the precursor alone, or a window's upper end, is therefore no sign that it's stable. In the other limit, if its carbon can also become graphite with no barrier, which may be too easy, the precursor alone first goes on depositing at 475 °C in rev-vdW-DF2. Only bare C atoms and chains become graphite, so any other fragments can jam the face, and delay that by over 100 K. Near or below the simulated amounts of Si*, DFT's layers rebuild the face or react, so their saturation is unsure, and a real face may go on reacting.", "rev-vdW-DF2": 0.0, "r²SCAN+rVV10": 0.0, "optB88-vdW": 0.0, "RPBE": 0.0}, {"member": "SiH3Cl", "note": "The precursor's carbon has no sink in the model's main runs, so any that stays shuts the face, and limits the growth by assumption. A lack of deposition by the precursor alone, or a window's upper end, is therefore no sign that it's stable. In the other limit, if its carbon can also become graphite with no barrier, which may be too easy, the precursor alone first goes on depositing at 475 °C in rev-vdW-DF2. Only bare C atoms and chains become graphite, so any other fragments can jam the face, and delay that by over 100 K. Near or below the simulated amounts of Si*, DFT's layers rebuild the face or react, so their saturation is unsure, and a real face may go on reacting.", "rev-vdW-DF2": 0.0, "r²SCAN+rVV10": 0.0, "optB88-vdW": 0.0, "RPBE": 0.0}, {"member": "SiH3N(CH3)2", "note": "The precursor's carbon has no sink in the model's main runs, so any that stays shuts the face, and limits the growth by assumption. A lack of deposition by the precursor alone, or a window's upper end, is therefore no sign that it's stable. In the other limit, if its carbon can also become graphite with no barrier, which may be too easy, the precursor alone first goes on depositing at 475 °C in rev-vdW-DF2. Only bare C atoms and chains become graphite, so any other fragments can jam the face, and delay that by over 100 K. Near or below the simulated amounts of Si*, DFT's layers rebuild the face or react, so their saturation is unsure, and a real face may go on reacting.", "rev-vdW-DF2": 0.0, "r²SCAN+rVV10": 0.0, "optB88-vdW": 0.0, "RPBE": 0.0}, {"member": "SiH4", "note": "The precursor's carbon has no sink in the model's main runs, so any that stays shuts the face, and limits the growth by assumption. A lack of deposition by the precursor alone, or a window's upper end, is therefore no sign that it's stable. In the other limit, if its carbon can also become graphite with no barrier, which may be too easy, the precursor alone first goes on depositing at 475 °C in rev-vdW-DF2. Only bare C atoms and chains become graphite, so any other fragments can jam the face, and delay that by over 100 K. Near or below the simulated amounts of Si*, DFT's layers rebuild the face or react, so their saturation is unsure, and a real face may go on reacting.", "rev-vdW-DF2": 0.0, "r²SCAN+rVV10": 0.0, "optB88-vdW": 0.0, "RPBE": 0.0}, {"member": "SiH4 and then H2", "note": "The precursor's carbon has no sink in the model's main runs, so any that stays shuts the face, and limits the growth by assumption. A lack of deposition by the precursor alone, or a window's upper end, is therefore no sign that it's stable. In the other limit, if its carbon can also become graphite with no barrier, which may be too easy, the precursor alone first goes on depositing at 475 °C in rev-vdW-DF2. Only bare C atoms and chains become graphite, so any other fragments can jam the face, and delay that by over 100 K. Near or below the simulated amounts of Si*, DFT's layers rebuild the face or react, so their saturation is unsure, and a real face may go on reacting.", "rev-vdW-DF2": 0.0, "r²SCAN+rVV10": 0.0, "optB88-vdW": 0.0, "RPBE": 0.0}, {"member": "SiHCl3 and then H2", "note": "The precursor's carbon has no sink in the model's main runs, so any that stays shuts the face, and limits the growth by assumption. A lack of deposition by the precursor alone, or a window's upper end, is therefore no sign that it's stable. In the other limit, if its carbon can also become graphite with no barrier, which may be too easy, the precursor alone first goes on depositing at 475 °C in rev-vdW-DF2. Only bare C atoms and chains become graphite, so any other fragments can jam the face, and delay that by over 100 K. In rev-vdW-DF2 at 100 to 400 °C a dose converts or removes nearly all of the main solid in the one layer within reach, so with a deeper reach it might go on. Near or below the simulated amounts of Cl* and Si*, DFT's layers rebuild the face or react, so their saturation is unsure, and a real face may go on reacting.", "rev-vdW-DF2": 0.0, "r²SCAN+rVV10": 0.0, "optB88-vdW": 0.0, "RPBE": 0.0}], "agreement": {"margin": 25.0, "all methods but RPBE": {"on_each_member's_sign": {"agree": 0, "disagree": 0, "too_close_to_tell": 12}, "on_each_pair's_order": {"agree": 0, "disagree": 0, "too_close_to_tell": 66}}, "all methods": {"on_each_member's_sign": {"agree": 0, "disagree": 0, "too_close_to_tell": 12}, "on_each_pair's_order": {"agree": 0, "disagree": 0, "too_close_to_tell": 66}}, "r²SCAN+rVV10 against rev-vdW-DF2": {"on_each_member's_sign": {"agree": 0, "disagree": 0, "too_close_to_tell": 12}, "on_each_pair's_order": {"agree": 0, "disagree": 0, "too_close_to_tell": 66}, "mean_difference": 0.0, "mean_absolute_difference_as_percent_of_the_mean_size": null, "mean_absolute_difference_in_changes_between_members_as_percent_of_their_mean_size": null}, "optB88-vdW against rev-vdW-DF2": {"on_each_member's_sign": {"agree": 0, "disagree": 0, "too_close_to_tell": 12}, "on_each_pair's_order": {"agree": 0, "disagree": 0, "too_close_to_tell": 66}, "mean_difference": 0.0, "mean_absolute_difference_as_percent_of_the_mean_size": null, "mean_absolute_difference_in_changes_between_members_as_percent_of_their_mean_size": null}, "RPBE against rev-vdW-DF2": {"on_each_member's_sign": {"agree": 0, "disagree": 0, "too_close_to_tell": 12}, "on_each_pair's_order": {"agree": 0, "disagree": 0, "too_close_to_tell": 66}, "mean_difference": 0.0, "mean_absolute_difference_as_percent_of_the_mean_size": null, "mean_absolute_difference_in_changes_between_members_as_percent_of_their_mean_size": null}}}]}